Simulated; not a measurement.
{"series": "Pairs of Y on a site of Zr with a defect on a site of O in polar Hf0.5Zr0.5O2 with its cations ordered, at the charge +2", "what_changes": "the partner", "about": "These values are gathered from the members' own records, and the series may have further members that aren't given here. A pair of members is compared in the methods that have both. The methods disagree on it if two put it in opposite orders, each by more than any stated margin, and it's otherwise too close to tell if one is within that margin. Signs are counted likewise. A percentage is null where the mean size is within the margin. Agreement between methods doesn't show that they're right.", "quantities": [{"quantity": "the relaxation volume with the Fermi level tied to the conduction band's edge, in Å³", "methods_and_checks": ["Plane-wave PAW DFT, from supercells' stresses, with each method on its own lattice. Against measurements, and as a share of their mean size, HSE06 missed the volumes of 12 dopants in Si, Ge, GaAs and diamond by 20% on average, the pressure shifts of 16 levels in Si, Ge, GaAs and InP by 19%, and the traceless dipoles of 6 defects in Si and diamond by 26%, with every clear sign right. Most of those levels' shifts are largely the band's own. No other host was checked, and so no oxide or nitride."], "members": [{"member": "C on a site of O", "HSE06": 16.2, "DD-r²SCAN": 16.3, "r²SCAN": 16.3}, {"member": "N on a site of O", "HSE06": 15.4, "DD-r²SCAN": 15.7, "r²SCAN": 16.0}, {"member": "a vacancy of O", "HSE06": 9.1, "DD-r²SCAN": 9.6, "r²SCAN": 9.5}], "agreement": {"margin": 0.7, "all methods": {"on_each_member's_sign": {"agree": 3, "disagree": 0}, "on_each_pair's_order": {"agree": 2, "disagree": 0, "too_close_to_tell": 1}}, "DD-r²SCAN against HSE06": {"on_each_member's_sign": {"agree": 3, "disagree": 0}, "on_each_pair's_order": {"agree": 2, "disagree": 0, "too_close_to_tell": 1}, "mean_difference": 0.3, "mean_absolute_difference_as_percent_of_the_mean_size": 2.2, "mean_absolute_difference_in_changes_between_members_as_percent_of_their_mean_size": 5.6}, "r²SCAN against HSE06": {"on_each_member's_sign": {"agree": 3, "disagree": 0}, "on_each_pair's_order": {"agree": 2, "disagree": 0, "too_close_to_tell": 1}, "mean_difference": 0.367, "mean_absolute_difference_as_percent_of_the_mean_size": 2.7, "mean_absolute_difference_in_changes_between_members_as_percent_of_their_mean_size": 7.0}}}]}